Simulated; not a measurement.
{"material": "amorphous Si₅₃La₄₇ oxynitride with 5% N", "family": "silicate, aluminate and oxynitride glasses", "design": {"Al": 0, "Mg": 0, "Sr": 0, "La": 47, "Y": 0, "Sc": 0, "Ta": 0, "Ti": 0, "nitrogen": 5}, "nominal_atomic_percent": {"Si": 19.47, "La": 17.27, "O": 60.1, "N": 3.16}, "method": "One small cell of this glass, which a learned potential quenched from the melt. r²SCAN in the DFT code relaxed the atoms without spin, in a cell whose volume the potential had set, and HSE06 was run on the result. A gap lies between a cell's highest filled and lowest empty levels at Γ, so tail and defect states count. The formation energy is from the elements' crystals and O₂ and N₂ molecules, with no correction. The quench is many orders of magnitude faster than any real melt's, and the glass has no hydrogen or pores, so a deposited film may be denser or lighter. This composition may crystallise, unmix or lose nitrogen when it is really melted.", "check_against_measurements": "None of these values has been checked against measurements.", "atoms_in_the_cell": {"La": 14, "N": 2, "O": 48, "Si": 15}, "shows_crystalline_order": false, "formation_energy_ev_per_atom": -3.258, "r2scan_gap_ev": 4.159, "hse06_gap_ev": 5.41, "relaxation": {"converged": true, "steps": 7, "energy_change_ev": -0.124, "largest_force_left_ev_per_angstrom": 0.045}, "structure_from_the_learned_potential": {"cubic_cell_side_angstrom": 10.516, "positions_angstrom": {"La": [[1.247, 7.29, 1.513], [10.035, 3.712, 0.859], [1.785, 4.314, 8.401], [7.671, 9.908, 3.078], [2.044, 8.045, 7.945], [9.38, 7.441, 6.197], [1.402, 4.785, 4.804], [4.495, 9.32, 0.808], [5.43, 5.95, 7.008], [5.942, 2.168, 1.175], [10.394, 10.276, 9.762], [5.203, 5.895, 2.614], [7.812, 7.358, 9.682], [10.03, 0.927, 6.069]], "N": [[1.962, 1.851, 9.733], [4.247, 4.323, 0.492]], "O": [[1.081, 6.23, 6.904], [2.008, 3.071, 1.659], [9.144, 1.881, 10.238], [7.722, 5.51, 3.387], [6.369, 10.385, 1.342], [9.967, 4.102, 3.602], [2.737, 5.39, 2.618], [4.364, 8.172, 7.517], [3.701, 1.05, 1.24], [5.972, 8.856, 9.462], [3.051, 8.718, 5.194], [5.78, 9.166, 4.854], [0.966, 0.848, 1.447], [7.071, 7.879, 6.828], [3.56, 5.846, 8.724], [4.305, 6.936, 0.56], [3.256, 2.079, 7.44], [1.575, 5.162, 0.298], [6.348, 1.266, 3.604], [1.479, 9.498, 3.181], [1.743, 8.643, 10.261], [2.345, 2.578, 4.996], [4.271, 8.27, 2.917], [9.862, 9.405, 1.568], [9.555, 6.258, 1.488], [5.973, 10.288, 7.193], [4.835, 6.711, 4.881], [8.832, 0.596, 8.09], [10.404, 3.537, 6.78], [5.113, 2.551, 5.649], [1.163, 7.11, 4.074], [7.571, 3.271, 4.745], [0.562, 9.145, 5.731], [6.6, 1.636, 9.573], [9.922, 4.581, 9.144], [8.169, 9.927, 5.599], [3.436, 4.442, 6.399], [8.069, 3.062, 7.97], [8.839, 7.773, 3.75], [8.027, 3.302, 2.053], [1.437, 0.081, 7.801], [3.869, 10.408, 8.84], [8.393, 5.507, 7.14], [9.882, 0.588, 3.642], [9.631, 8.251, 8.637], [6.059, 5.769, 9.376], [7.185, 7.387, 1.664], [5.394, 3.666, 3.268]], "Si": [[2.638, 0.971, 8.466], [2.278, 1.658, 0.852], [4.545, 5.704, 10.034], [1.536, 8.596, 4.567], [4.464, 8.249, 4.503], [8.072, 1.765, 8.977], [6.069, 2.649, 4.338], [8.363, 3.98, 3.495], [3.551, 2.847, 6.01], [8.419, 6.778, 2.553], [2.749, 4.485, 1.254], [9.197, 4.212, 7.706], [0.245, 10.374, 2.524], [6.787, 9.345, 6.162], [5.087, 9.432, 8.242]]}}, "structure_relaxed_by_dft": {"cubic_cell_side_angstrom": 10.516, "positions_angstrom": {"La": [[1.203, 7.301, 1.522], [10.028, 3.696, 0.846], [1.784, 4.305, 8.385], [7.665, 9.877, 3.079], [2.039, 8.056, 7.969], [9.407, 7.426, 6.177], [1.437, 4.767, 4.785], [4.496, 9.33, 0.823], [5.425, 5.89, 7.013], [5.922, 2.164, 1.17], [10.411, 10.326, 9.785], [5.195, 5.908, 2.596], [7.824, 7.385, 9.637], [10.083, 0.923, 6.08]], "N": [[1.954, 1.792, 9.758], [4.26, 4.348, 0.505]], "O": [[1.087, 6.212, 6.918], [2.009, 3.098, 1.646], [9.113, 1.92, 10.224], [7.66, 5.516, 3.347], [6.382, 10.385, 1.337], [9.928, 4.149, 3.666], [2.709, 5.401, 2.604], [4.377, 8.159, 7.511], [3.683, 1.035, 1.288], [5.986, 8.89, 9.46], [3.079, 8.784, 5.182], [5.826, 9.106, 4.871], [0.94, 0.896, 1.479], [7.08, 7.849, 6.885], [3.562, 5.852, 8.716], [4.295, 6.965, 0.531], [3.23, 2.076, 7.461], [1.587, 5.183, 0.265], [6.357, 1.28, 3.579], [1.473, 9.51, 3.171], [1.734, 8.643, 10.277], [2.328, 2.536, 5.011], [4.316, 8.247, 2.925], [9.871, 9.434, 1.568], [9.517, 6.235, 1.463], [5.979, 10.278, 7.18], [4.779, 6.694, 4.91], [8.859, 0.641, 8.077], [10.414, 3.492, 6.785], [5.1, 2.497, 5.65], [1.214, 7.13, 4.097], [7.528, 3.302, 4.742], [0.582, 9.154, 5.722], [6.582, 1.638, 9.54], [9.948, 4.566, 9.122], [8.201, 9.872, 5.623], [3.436, 4.397, 6.391], [8.052, 3.097, 7.97], [8.873, 7.743, 3.728], [8.038, 3.315, 2.048], [1.435, 0.083, 7.8], [3.856, 10.367, 8.838], [8.443, 5.503, 7.116], [9.863, 0.594, 3.655], [9.667, 8.254, 8.619], [6.051, 5.773, 9.367], [7.189, 7.438, 1.665], [5.349, 3.672, 3.285]], "Si": [[2.646, 0.95, 8.477], [2.283, 1.664, 0.882], [4.542, 5.723, 10.031], [1.568, 8.624, 4.565], [4.476, 8.241, 4.519], [8.047, 1.787, 8.953], [6.042, 2.645, 4.327], [8.33, 4.001, 3.497], [3.544, 2.802, 6.014], [8.399, 6.773, 2.538], [2.746, 4.511, 1.237], [9.21, 4.197, 7.695], [0.24, 10.397, 2.54], [6.811, 9.305, 6.193], [5.095, 9.423, 8.232]]}}, "run_times": ["a learned potential's quench at 7 K/ps in LAMMPS, 4 melts to a run, 4 runs (400 to 403 atoms): 3,907 to 4,088 s each on 4 vCPUs (AMD EPYC).", "a learned potential's quench of 6 small cells in LAMMPS (79 atoms): 261 s on 4 vCPUs (AMD EPYC).", "r²SCAN relaxation, 6 runs (79 to 84 atoms): 38 to 123 s each on 16 vCPUs (AMD EPYC, Intel Xeon).", "r²SCAN single point, 6 runs (79 to 84 atoms): 5 to 15 s each on 16 vCPUs (AMD EPYC, Intel Xeon).", "HSE06 single point, 6 runs (79 to 84 atoms): 15 to 47 s each on 16 vCPUs (AMD EPYC, Intel Xeon)."]}